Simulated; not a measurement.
{"formula": "SrNbH5", "space_group": "Pnnm", "property": "Bader charges", "method": {"name": "r²SCAN, with Bader's analysis of the density", "program": "our DFT code", "known_error": "In our tests on over 100 crystals, our DFT code's and VASP's mean charges of an element differed by 0.01 e in the median, and by about 0.3 e at most, in perchlorates, where our DFT code's match a calculation with all the electrons."}, "notes": ["Sites are numbered by element in the order of the structure's list, and are given only where an element's atoms differ by 0.05 e or more.", "A Bader charge is not an oxidation state: in a salt it's usually smaller, and in an alloy it also counts how the atoms share the space.", "Our own script averages the atoms' charges, and gives any maximum of the density on a bond between two like atoms of a non-metal or metalloid to those atoms.", "The remaining notes are on the crystal's structure and ground state.", "The crystal's relaxation began in space group Pmn2_1 with 28 atoms in the primitive cell, and ended within 0.03 Å of the higher symmetry of space group Pnnm."], "caution": "The crystal's structure or ground state is in some doubt; see the notes after the results.", "values": {"mean_charges_e": {"Sr": 1.54, "Nb": 1.38, "H": -0.58}, "charges_of_unlike_sites_e": {"H1": -0.6, "H2": -0.53, "H3": -0.5, "H4": -0.65}, "mean_basin_volumes_Å3": {"Sr": 18.9, "Nb": 14.0, "H": 9.0}}, "structure": {"cell": {"a": 4.739, "b": 12.401, "c": 5.301}, "sites": [["Sr", "4g", 0.2425, 0.1515, 0], ["Nb", "4g", 0.2385, 0.4453, 0], ["H", "4e", 0, 0, 0.2493], ["H", "4f", 0, 0.5, 0.2736], ["H", "4g", 0.1648, 0.6021, 0], ["H", "8h", 0.241, 0.8285, 0.2686]], "relaxed_in": "r²SCAN", "starting_structure": "a guess, made by putting other elements into another crystal's structure, and relaxing or resizing it with learned potentials"}, "ground_state": {"method": "r²SCAN", "program": "our DFT code", "energy_above_hull_meV_per_atom": 0, "magnetic_order": "none"}, "notes_on_the_results": {"notes": ["The remaining notes are on the crystal's structure and ground state.", "In r²SCAN, a gap as narrow as this crystal's is often half the real one, or less."]}, "run_times": {"this_property": ["Our DFT code, r²SCAN single point with Bader charges (28 atoms, 120 k-points): 8 s on 16 vCPUs (AMD EPYC)."]}}